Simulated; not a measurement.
{"material": "P6₄22 TaSi₂(10-10) on Pa-3 RuTe₂(110)", "family": "metals on semiconductors and insulators", "design": {"substrate": "RuTe2", "film": "TaSi2", "fit": 1}, "method": "One abrupt interface between two stoichiometric slabs in vacuum, at 0 K, with the film strained to the substrate. Indices are on the axes of each space group's standard setting. Each crystal was relaxed beforehand in r²SCAN+rVV10 in VASP. The learned potential PET-MAD ranked its faces and endings, and with D3 chose the arrangement, and but for magnetic metals and some other magnets set the film's thinning and inner displacements and each slab's far face, which DFT holds as they are. r²SCAN+rVV10 in our DFT code (PAW, 480 eV, dipole correction) relaxed up to 6 Å on each side of the interface, and the same atoms of each slab alone, for up to three pairs of endings. The values are those of the pair with the highest work of separation less the cost of its two cuts, which is the potential's less what the bare slabs gain in DFT. Band edges are those of the unstrained bulk crystals in HSE06, plus any spin–orbit shift from r²SCAN in VASP, lined up by the atoms' potentials in each slab's middle, and followed to the interface along any field there.", "check_against_measurements": {"summary": "The barriers were compared with published measurements on 249 pairs, whatever face was measured and with a pair's two barriers related by its measured gap, and were 0.45 eV off for electrons and 0.53 for holes (root mean square), with the largest misses on wide gaps. Their differences between two substrates under one metal beat predicting none, though for electrons only narrowly without the gaps of over 5 eV, but those between two metals on one substrate didn't: they were 0.44 eV off against 0.38, though 70% of those measured at 0.2 eV or more had the right sign. The works were compared with those of 62 pairs, mostly from liquid drops on ceramics or glass and then raised by 28% (the median by which the solid metals' calculated surface energies exceed their liquids' measured surface tensions), and were 0.76 J/m² too high on average, most of all on nitrides, SiC and diamond, and their differences were worse than predicting none (1.04 against 0.54 J/m²). The dipole is unchecked. Where two metals' barriers were calculated to differ by 0.65 eV or more, the measured difference was typically a third of that, so a ranking of metals is the calculation's, and may not hold in real contacts. The 25 electron barriers that were calculated at 0.6 eV or less, with 1.5 eV or more for holes, were 0.5 eV too low on average. About a fifth of the library was added after this comparison: most of its magnets, ordered alloys and semimetals, every crystal of over 24 atoms, and those with Pr, Nd or a noble gas. Eleven electron barriers with those metals, seven of them Cr's, were then 0.77 eV off, or 0.43 without Cr on BN, which was 2.2 eV too low. Three more were stopped unfinished.", "properties": {"electron barrier": {"bar": "missed, with an error in a change of substrate of 0.63 eV, against a bar of 0.40 and 1.31 for predicting no change", "least_change_taken_as_resolved": "0.65 eV"}, "hole barrier": {"bar": "missed, with an error in a change of substrate of 0.80 eV, against a bar of 0.40 and 1.71 for predicting no change", "least_change_taken_as_resolved": "0.8 eV"}}, "failed": {"a barrier's change between two metals on one substrate": "an error of 0.44 eV, against a bar of 0.40 and 0.38 for predicting no change", "work of separation": "an error in a change of 1.04 J/m², against a bar of 0.45 and 0.54 for predicting no change"}}, "known_limit": "Against measurements of liquid metals on crystals with a gap, this method's works of separation did worse than predicting no change. They are those of ideal, clean faces, and can be many times the measured ones, above all on diamond, SiC and nitrides.", "warnings": ["Nothing tests how far the two crystals would react in time, or whether this interface could be grown. Other faces, endings or oxygen contents can give very different values."], "caution": "Some of these results are doubtful; see the notes after them.", "substrate": {"formula": "RuTe2", "space_group": "Pa-3", "lattice_lengths_A": [6.417, 6.417, 6.417], "face": "(110)", "cells_in_the_ending": 1, "outer_planes_before_relaxing": "Te, Ru₂Te₂ at 1.1 Å, Te₂ at 2.3 Å (the cut goes through a plane of Te₂, and leaves it partly filled, with Te)", "on_the_relaxed_bare_face": "each element's outermost atom lies at a depth of 0.0 Å for Te and 1.2 Å for Ru", "hse06_gap_eV": 0.7, "r2scan_rvv10_gap_without_spin_orbit_coupling_eV": 0.26, "spin_orbit_coupling_included": true, "bare_ionisation_energy_eV": 5.59, "bare_electron_affinity_eV": 4.89}, "film": {"formula": "TaSi2", "space_group": "P6_422", "lattice_lengths_A": [4.767, 4.767, 6.553], "face": "(10-10)", "cells_in_the_ending": 1, "outer_planes_before_relaxing": "Ta, Si₂ at 0.7 Å, Si at 1.3 Å, Ta₂ at 2.1 Å", "on_the_relaxed_bare_face": "each element's outermost atom lies at a depth of 0.0 Å for Ta and 0.3 Å for Si", "note": "The lattice lengths are the unstrained crystal's, and the bare levels the strained film's.", "bare_work_function_eV": 3.82}, "fit": "2 cells of TaSi₂(10-10) on 1 of RuTe₂(110), with [0001] along [001], in 58.2 Å² and 114 atoms; the film is strained by −2.1% and −4.8% in the plane and +1.4% along its normal", "values": {"electron_barrier_eV": -0.15, "hole_barrier_eV": 0.85, "work_of_separation_J_per_m2": 2.6, "shortest_distance_across_A": 2.4, "interface_dipole_eV": -0.93}, "standard_errors": {"electron_barrier_eV": 0.2, "hole_barrier_eV": 0.2, "interface_dipole_eV": 0.2}, "definitions": {"electron_barrier_eV": "The substrate's conduction edge less the Fermi level.", "hole_barrier_eV": "The Fermi level less the substrate's valence edge.", "work_of_separation_J_per_m2": "The energy to part the interface into two relaxed slabs, with the film still strained.", "shortest_distance_across_A": "The shortest distance between an atom of the substrate and one of the film.", "interface_dipole_eV": "How far joining raises the film's levels against the substrate's, from where a common vacuum level puts them.", "standard_errors": "Rough allowances for tied endings, a field in a slab, charge in r²SCAN's bands or a semimetal's gap on the k-mesh. They aren't statistical, and leave out the method's own error."}, "search": ["the learned potential PET-MAD, with D3's dispersion, relaxed 32 placings of 2 pairs of endings, and has a work of separation of 2.77 J/m² for this one", "RuTe₂ ends, before relaxing and in one cell of its face, in Te, Ru₂Te₂ at 1.1 Å, Te₂ at 2.3 Å (the cut goes through a plane of Te₂, and leaves it partly filled, with Te)", "TaSi₂ ends, before relaxing and in one cell of its face, in Ta, Si₂ at 0.7 Å, Si at 1.3 Å, Ta₂ at 2.1 Å", "TaSi₂ is chiral, and the search may have laid it in either hand"], "other_endings": ["in the same DFT with TaSi₂ ending in Si₂, Si at 0.7 Å, Ta₂ at 1.4 Å, Si at 2.2 Å, which ranks 0.81 J/m² behind: electron barrier −0.16 eV, hole barrier 0.86 eV, dipole −0.07 eV and work of separation 1.79 J/m², with a bare work function of 4.66 eV for TaSi₂ and Si–Ru nearest across (its joined cell's furthest atom, of Si, moved 0.54 Å; less sure, for charge in r²SCAN's own bands, a negative barrier and states deep in a bare slab's gap)"], "bonding": "shortest distance across 2.40 Å (Si–Ru, the film's atom first); contacts within 1.17 times their covalent radii and 0.7 Å of both atoms' shortest: Si–Ru 3.4 per nm² at 2.40–2.41 Å, Si–Te 5.2 per nm² at 2.56–2.84 Å, Ta–Ru 3.4 per nm² at 2.59–2.79 Å, Ta–Te 12.0 per nm² at 2.84–3.31 Å", "structure": {"cell_A": [[6.417, 0.0, 0.0], [0.0, 9.075, 0.0], [0.0, 0.0, 48.0]], "symbols": "Te Ru Ru Te Te Te Te Ru Ru Te Te Te Te Ru Ru Te Te Te Te Ru Ru Te Te Te Te Ru Ru Te Te Te Te Ru Ru Te Te Te Te Ru Ru Te Te Te Te Ru Ru Te Te Te Te Ru Ru Te Te Te Te Ru Ru Te Te Te Si Si Si Ta Ta Si Si Si Ta Si Si Si Ta Ta Si Si Si Ta Si Si Si Ta Ta Si Si Si Ta Si Si Si Ta Ta Si Si Si Ta Si Si Si Ta Ta Si Si Si Ta Si Si Si Ta Ta Si Si Si Ta", "substrate_atoms": 60, "positions_from_the_learned_potential_A": [[2.89, 9.02, 6.53], [3.2, 2.18, 7.8], [3.14, 6.89, 7.86], [5.7, 1.11, 7.58], [0.91, 3.41, 7.63], [4.08, 4.56, 8.67], [0.74, 6.81, 8.7], [6.41, 9.07, 9.91], [0.02, 4.54, 9.91], [2.37, 1.15, 9.95], [4.03, 7.93, 9.97], [5.6, 2.28, 11.01], [2.41, 4.55, 11.03], [3.21, 6.81, 12.18], [3.21, 2.27, 12.18], [5.6, 5.66, 12.18], [0.81, 7.96, 12.18], [4.02, 0.0, 13.3], [0.81, 2.27, 13.33], [0.0, 4.54, 14.45], [0.0, 0.0, 14.45], [2.39, 5.69, 14.45], [4.02, 3.39, 14.45], [5.6, 6.81, 15.57], [2.39, 0.0, 15.6], [3.21, 2.27, 16.72], [3.21, 6.81, 16.72], [5.6, 1.12, 16.72], [0.81, 3.42, 16.72], [4.02, 4.54, 17.83], [0.81, 6.81, 17.87], [0.0, 0.0, 18.99], [0.0, 4.54, 18.99], [2.39, 1.15, 18.99], [4.02, 7.92, 18.99], [5.6, 2.27, 20.1], [2.39, 4.54, 20.14], [3.21, 6.81, 21.25], [3.21, 2.27, 21.25], [5.6, 5.66, 21.25], [0.81, 7.96, 21.25], [4.02, 0.0, 22.37], [0.81, 2.27, 22.41], [0.0, 4.55, 23.5], [0.0, 9.06, 23.52], [2.4, 5.7, 23.54], [4.02, 3.41, 23.53], [5.62, 6.79, 24.68], [2.4, 9.06, 24.68], [3.2, 2.26, 25.74], [3.23, 6.79, 25.81], [5.58, 1.13, 25.72], [0.8, 3.45, 25.72], [3.76, 4.52, 27.21], [0.92, 6.84, 27.1], [6.39, 0.05, 28.04], [0.05, 4.56, 27.97], [2.27, 1.38, 28.02], [4.16, 7.79, 28.03], [5.68, 2.35, 28.94], [3.85, 6.92, 41.46], [0.02, 5.02, 41.47], [1.93, 8.24, 40.92], [4.12, 4.76, 40.17], [6.16, 7.18, 40.17], [1.93, 5.97, 39.58], [6.22, 4.92, 38.74], [4.06, 7.01, 38.74], [1.93, 3.7, 38.09], [4.07, 4.86, 37.45], [6.22, 7.08, 37.45], [1.94, 5.97, 36.8], [4.1, 7.1, 36.03], [6.19, 4.84, 36.03], [1.93, 3.7, 35.28], [6.22, 7.15, 34.63], [4.08, 4.79, 34.61], [1.93, 5.96, 33.96], [4.07, 7.14, 33.33], [6.21, 4.78, 33.29], [1.95, 8.23, 32.64], [4.07, 4.84, 31.93], [6.23, 7.08, 31.98], [1.91, 5.96, 30.99], [6.06, 5.07, 30.3], [4.09, 7.08, 30.62], [1.75, 3.71, 29.67], [3.85, 2.38, 41.46], [0.02, 0.49, 41.47], [1.93, 3.7, 40.92], [4.12, 0.23, 40.17], [6.16, 2.64, 40.17], [1.93, 1.43, 39.58], [6.22, 0.39, 38.74], [4.06, 2.48, 38.74], [1.93, 8.24, 38.09], [4.07, 0.32, 37.45], [6.22, 2.54, 37.45], [1.94, 1.43, 36.8], [4.1, 2.56, 36.03], [6.19, 0.3, 36.03], [1.93, 8.24, 35.29], [6.21, 2.61, 34.61], [4.07, 0.25, 34.62], [1.92, 1.43, 33.96], [4.07, 2.63, 33.33], [6.22, 0.25, 33.3], [1.91, 3.71, 32.61], [4.08, 0.31, 31.94], [6.18, 2.58, 31.84], [1.88, 1.37, 31.15], [6.13, 0.04, 30.44], [3.86, 2.63, 30.69], [2.01, 8.29, 29.84]], "relaxed_positions_A": [[2.89, 9.02, 6.53], [3.2, 2.18, 7.8], [3.14, 6.89, 7.86], [5.7, 1.11, 7.58], [0.91, 3.41, 7.63], [4.08, 4.56, 8.67], [0.74, 6.81, 8.7], [6.41, 9.07, 9.91], [0.02, 4.54, 9.91], [2.37, 1.15, 9.95], [4.03, 7.93, 9.97], [5.6, 2.28, 11.01], [2.41, 4.55, 11.03], [3.21, 6.81, 12.18], [3.21, 2.27, 12.18], [5.6, 5.66, 12.18], [0.81, 7.96, 12.18], [4.02, 0.0, 13.3], [0.81, 2.27, 13.33], [0.0, 4.54, 14.45], [0.0, 0.0, 14.45], [2.39, 5.69, 14.45], [4.02, 3.39, 14.45], [5.6, 6.81, 15.57], [2.39, 0.0, 15.6], [3.21, 2.27, 16.72], [3.21, 6.81, 16.72], [5.6, 1.12, 16.72], [0.81, 3.42, 16.72], [4.02, 4.54, 17.83], [0.81, 6.81, 17.87], [0.0, 0.0, 18.99], [0.0, 4.54, 18.99], [2.39, 1.15, 18.99], [4.02, 7.92, 18.99], [5.6, 2.27, 20.1], [2.39, 4.54, 20.14], [3.21, 6.81, 21.25], [3.21, 2.27, 21.25], [5.6, 5.66, 21.25], [0.81, 7.96, 21.25], [4.02, 0.0, 22.37], [0.81, 2.27, 22.41], [0.0, 4.55, 23.52], [-0.0, 9.06, 23.53], [2.4, 5.71, 23.53], [4.02, 3.4, 23.54], [5.6, 6.78, 24.68], [2.4, 9.06, 24.68], [3.2, 2.24, 25.79], [3.21, 6.8, 25.81], [5.57, 1.12, 25.74], [0.8, 3.45, 25.71], [3.69, 4.51, 27.24], [0.91, 6.88, 27.08], [6.4, 0.07, 28.09], [0.16, 4.6, 27.99], [2.29, 1.36, 28.09], [4.19, 7.74, 28.09], [5.76, 2.4, 28.93], [3.86, 6.92, 41.63], [0.03, 5.03, 41.63], [1.94, 8.24, 41.09], [4.13, 4.77, 40.33], [6.17, 7.18, 40.33], [1.94, 5.97, 39.74], [6.23, 4.93, 38.91], [4.07, 7.02, 38.91], [1.94, 3.7, 38.25], [4.07, 4.86, 37.61], [6.23, 7.08, 37.61], [1.94, 5.97, 36.96], [4.1, 7.1, 36.19], [6.2, 4.84, 36.19], [1.94, 3.7, 35.4], [6.21, 7.15, 34.75], [4.09, 4.79, 34.73], [1.94, 5.97, 34.08], [4.08, 7.16, 33.44], [6.23, 4.76, 33.42], [1.94, 8.23, 32.74], [4.12, 4.86, 32.01], [6.23, 7.06, 32.08], [1.94, 5.94, 31.09], [6.12, 5.06, 30.32], [4.07, 7.13, 30.64], [1.79, 3.68, 29.79], [3.86, 2.39, 41.63], [0.03, 0.49, 41.63], [1.94, 3.71, 41.09], [4.13, 0.23, 40.33], [6.17, 2.64, 40.33], [1.94, 1.43, 39.74], [6.23, 0.39, 38.91], [4.07, 2.48, 38.91], [1.94, 8.24, 38.25], [4.07, 0.33, 37.61], [6.23, 2.54, 37.61], [1.94, 1.43, 36.96], [4.1, 2.57, 36.19], [6.2, 0.3, 36.19], [1.94, 8.24, 35.42], [6.21, 2.61, 34.73], [4.09, 0.25, 34.73], [1.94, 1.44, 34.06], [4.09, 2.63, 33.42], [6.23, 0.24, 33.42], [1.94, 3.71, 32.72], [4.09, 0.31, 32.03], [6.21, 2.59, 31.94], [1.9, 1.37, 31.21], [6.06, 0.02, 30.46], [3.93, 2.65, 30.69], [1.93, 8.28, 29.9]], "largest_force_eV_per_A": 0.028}, "notes_on_the_results": {"warnings": ["Alone, the slab of RuTe₂ has states deep in its gap, as a face that isn't fully reconstructed does. Its bare levels, the dipole and the work may therefore be far from a real surface's, and so may the line-up where the crystals hardly bond.", "The Fermi level has reached r²SCAN's own conduction band, whose carriers hold it back, so the barriers are less sure. The edges are read just behind the relaxed atoms.", "A negative barrier's size isn't reliable, since the edges were corrected after the charge had settled, and the k-mesh misses the band's extremum. It means that there is little or no barrier, and that the other is about the gap."]}, "run_times": ["structure search with the learned potential PET-MAD and D3 (114 atoms): 209 s on 16 vCPUs (AMD EPYC).", "r²SCAN+rVV10 potentials and edges of a bulk crystal in our DFT code (12 atoms): 9 s on 16 vCPUs (AMD EPYC).", "HSE06 band edges of a bulk crystal in our DFT code (12 atoms): 16 s on 16 vCPUs (Intel Xeon).", "r²SCAN+rVV10 relaxation of a slab in our DFT code, 5 runs (54 to 114 atoms): 103 to 699 s each on 16 vCPUs (AMD EPYC, Intel Xeon).", "r²SCAN+rVV10 single point of a slab in our DFT code, 5 runs (54 to 114 atoms): 38 to 430 s each on 16 vCPUs (Intel Xeon)."]}